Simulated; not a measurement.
{"formula": "Ca5As3F", "space_group": "I4/mcm", "property": "infrared spectrum", "method": {"name": "r²SCAN, from the harmonic vibrations at Γ and the Born charges", "program": "dft", "known_error": "In our tests of r²SCAN on 200 measured infrared and Raman lines of 41 crystals, half of the frequencies were within 1.6% and nine in ten within 7%, soft ones worst, but no intensity was compared with a measurement."}, "notes": ["By symmetry, the optical modes are 3A1g + 2B1g + 4B2g + 6Eg, seen in Raman spectra alone; 5A2u + 8Eu, seen in infrared spectra alone; and 2A1u + 3A2g + 3B1u + B2u, seen in neither.", "Only a few kinds of bond are examined in naming a mode's motion, so it may also stretch others.", "The lines are at their harmonic, transverse frequencies. Stability away from Γ wasn't calculated. Intensities are areas, averaged over directions and for a mole of the formula as it's written. A relative one has the largest as 100, and is null where symmetry forbids the line. Brackets give the direction of the field that is absorbed. Only the main shares of the kinetic energy are given.", "The remaining notes are on the crystal's structure and ground state.", "The gap in r²SCAN is typically 20 to 30% too narrow, by our tests."], "caution": "Some of these results are doubtful; see the notes after them.", "structure": {"cell": {"a": 8.008, "c": 13.416}, "sites": [["Ca", "4c", 0, 0, 0], ["Ca", "16l", 0.1514, 0.6514, 0.137], ["As", "4a", 0, 0, 0.25], ["As", "8h", 0.3437, 0.8437, 0], ["F", "4b", 0, 0.5, 0.25]], "relaxed_in": "r²SCAN", "starting_structure": "a guess, made by putting other elements into another crystal's structure, and relaxing or resizing it with learned potentials"}, "values": {"infrared_active_lines": 13, "strongest_line_cm-1": 76, "its_intensity_km_per_mol": 574, "total_intensity_km_per_mol": 3774, "highest_polar_longitudinal_frequency_cm-1": 365, "lines": [{"frequency_cm-1": 49, "symmetry": "A1u", "relative_intensity": null, "raman_active": false, "kinetic_energy": "Ca 100%"}, {"frequency_cm-1": 72, "symmetry": "Eg", "relative_intensity": null, "raman_active": true, "kinetic_energy": "As 85%"}, {"frequency_cm-1": 76, "symmetry": "Eu (⊥ c)", "relative_intensity": 100, "raman_active": false, "kinetic_energy": "As 73%, Ca 27%"}, {"frequency_cm-1": 82, "symmetry": "A2g", "relative_intensity": null, "raman_active": false, "kinetic_energy": "As 75%, Ca 25%"}, {"frequency_cm-1": 94, "symmetry": "Eg", "relative_intensity": null, "raman_active": true, "kinetic_energy": "As 51%, Ca 40%"}, {"frequency_cm-1": 98, "symmetry": "A2u (∥ c)", "relative_intensity": 66, "raman_active": false, "kinetic_energy": "As 67%, Ca 32%"}, {"frequency_cm-1": 103, "symmetry": "B2u", "relative_intensity": null, "raman_active": false, "kinetic_energy": "Ca 100%"}, {"frequency_cm-1": 105, "symmetry": "B1g", "relative_intensity": null, "raman_active": true, "kinetic_energy": "Ca 62%, As 38%"}, {"frequency_cm-1": 113, "symmetry": "Eu (⊥ c)", "relative_intensity": 4, "raman_active": false, "kinetic_energy": "Ca 84%, As 16%"}, {"frequency_cm-1": 116, "symmetry": "B1u", "relative_intensity": null, "raman_active": false, "kinetic_energy": "Ca 64%, As 36%"}, {"frequency_cm-1": 121, "symmetry": "Eg", "relative_intensity": null, "raman_active": true, "kinetic_energy": "Ca 83%"}, {"frequency_cm-1": 124, "symmetry": "A2g", "relative_intensity": null, "raman_active": false, "kinetic_energy": "Ca 75%, As 25%"}, {"frequency_cm-1": 125, "symmetry": "A2u (∥ c)", "relative_intensity": 1, "raman_active": false, "kinetic_energy": "Ca 88%"}, {"frequency_cm-1": 133, "symmetry": "B1g", "relative_intensity": null, "raman_active": true, "kinetic_energy": "As 62%, Ca 38%"}, {"frequency_cm-1": 140, "symmetry": "B2g", "relative_intensity": null, "raman_active": true, "kinetic_energy": "Ca 47%, As 45%"}, {"frequency_cm-1": 143, "symmetry": "Eg", "relative_intensity": null, "raman_active": true, "kinetic_energy": "Ca 86%"}, {"frequency_cm-1": 143, "symmetry": "Eu (⊥ c)", "relative_intensity": 91, "raman_active": false, "kinetic_energy": "As 60%, Ca 39%"}, {"frequency_cm-1": 148, "symmetry": "Eu (⊥ c)", "relative_intensity": 41, "raman_active": false, "kinetic_energy": "Ca 51%, As 42%"}, {"frequency_cm-1": 152, "symmetry": "B1u", "relative_intensity": null, "raman_active": false, "kinetic_energy": "As 62%, Ca 38%"}, {"frequency_cm-1": 154, "symmetry": "A2u (∥ c)", "relative_intensity": 62, "raman_active": false, "kinetic_energy": "Ca 56%, As 42%"}, {"frequency_cm-1": 161, "symmetry": "A2g", "relative_intensity": null, "raman_active": false, "kinetic_energy": "As 100%"}, {"frequency_cm-1": 161, "symmetry": "A1g", "relative_intensity": null, "raman_active": true, "kinetic_energy": "As 81%, Ca 19%"}, {"frequency_cm-1": 185, "symmetry": "Eu (⊥ c)", "relative_intensity": 83, "raman_active": false, "kinetic_energy": "Ca 55%, As 39%"}, {"frequency_cm-1": 203, "symmetry": "Eg", "relative_intensity": null, "raman_active": true, "kinetic_energy": "Ca 42%, As 36%, F 21%"}, {"frequency_cm-1": 211, "symmetry": "Eu (⊥ c)", "relative_intensity": 23, "raman_active": false, "kinetic_energy": "Ca 78%, As 16%"}, {"frequency_cm-1": 211, "symmetry": "B2g", "relative_intensity": null, "raman_active": true, "kinetic_energy": "Ca 71%, As 29%"}, {"frequency_cm-1": 214, "symmetry": "A1u", "relative_intensity": null, "raman_active": false, "kinetic_energy": "Ca 100%"}, {"frequency_cm-1": 216, "symmetry": "A1g", "relative_intensity": null, "raman_active": true, "kinetic_energy": "Ca 85%, As 15%"}, {"frequency_cm-1": 224, "symmetry": "A2u (∥ c)", "relative_intensity": 12, "raman_active": false, "kinetic_energy": "Ca 58%, As 28%"}, {"frequency_cm-1": 240, "symmetry": "Eu (⊥ c)", "relative_intensity": 8, "raman_active": false, "kinetic_energy": "Ca 69%, F 28%"}, {"frequency_cm-1": 244, "symmetry": "B2g", "relative_intensity": null, "raman_active": true, "kinetic_energy": "Ca 59%, As 26%, F 15%"}, {"frequency_cm-1": 294, "symmetry": "Eg", "relative_intensity": null, "raman_active": true, "kinetic_energy": "F 65%, Ca 34%", "motion": "stretches Ca–F"}, {"frequency_cm-1": 298, "symmetry": "B1u", "relative_intensity": null, "raman_active": false, "kinetic_energy": "Ca 98%"}, {"frequency_cm-1": 303, "symmetry": "Eu (⊥ c)", "relative_intensity": 92, "raman_active": false, "kinetic_energy": "Ca 51%, F 49%", "motion": "stretches Ca–F"}, {"frequency_cm-1": 307, "symmetry": "A1g", "relative_intensity": null, "raman_active": true, "kinetic_energy": "Ca 96%"}, {"frequency_cm-1": 340, "symmetry": "A2u (∥ c)", "relative_intensity": 75, "raman_active": false, "kinetic_energy": "F 79%, Ca 21%", "motion": "stretches Ca–F"}, {"frequency_cm-1": 343, "symmetry": "B2g", "relative_intensity": null, "raman_active": true, "kinetic_energy": "F 76%, Ca 24%", "motion": "stretches Ca–F"}]}, "ground_state": {"method": "r²SCAN", "program": "dft", "energy_above_hull_meV_per_atom": 0, "magnetic_order": "none"}, "notes_on_the_results": {"notes": ["The second strongest line, at 303 cm⁻¹, is 92% as strong as the strongest, so a small error could make them change places.", "The Born charges, as means over directions and each element's atoms, are 2.30 for Ca, −3.16 for As and −2.04 for F."]}, "run_times": {"this_property": ["r²SCAN DFPT Γ-point phonons, permittivity and Born charges with their ground state (18 atoms, 75 k-points, further k-points of its own for the field's response): 2.5 min on 16 vCPUs (Intel Xeon)."]}}